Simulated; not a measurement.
{"formula": "Sr3Bi2", "space_group": "R-3", "property": "Seebeck coefficient against doping and temperature", "of": {"carriers": "electrons"}, "method": {"name": "Boltzmann equation at a constant relaxation time, on HSE06's bands with spin–orbit coupling, as our own script fitted them to its levels and r²SCAN's", "program": "The DFT code and BoltzTraP2 26.3.1", "known_error": "In our tests on 16 doped crystals with gaps under 1 eV in r²SCAN, it missed 66 measured coefficients by 20 μV/K in the median, and nine in ten by under 70."}, "notes": ["BoltzTraP2 interpolated the bands from 185 k-points that symmetry leaves distinct, and misses further points near the edges by about 2 meV.", "The undoped values hang on the gap, and the coefficient above all on the assumption that electrons and holes have the same relaxation time. At 300 K they hold only for a perfect crystal, since a real one's defects can outnumber so few carriers.", "Each mass is that of one parabolic band with as many electrons and the same conductivity or Seebeck coefficient. Those are of the electrons alone, and count the undoped crystal's own among them.", "The values without an axis are for grains of all orientations side by side.", "While one sign of carrier conducts, the coefficient depends on how the relaxation time changes with energy, and not on its length. The second set of values has scattering in proportion to the density of states, which in doped crystals missed measurements by more, nearly always falling short, and sometimes had the wrong sign.", "The highest power factor is sought among the dopings of 10¹⁷ to 10²¹ per cm³ that give the coefficient the carriers' own sign, and leave the Fermi level within 0.5 eV of the gap.", "Doping only moves the Fermi level in the static crystal's bands, which is crude at 10²¹ per cm³. Phonon drag and polarons are left out, and whether the crystal can be so doped or so heated isn't calculated.", "The remaining notes are on the crystal's structure and ground state.", "The ground state's two gaps alone don't show whether spin–orbit coupling has inverted the bands."], "caution": "Some of these results are doubtful; see the notes after them.", "structure": {"cell": {"a": 9.886, "c": 21.114}, "sites": [["Sr", "3a", 0, 0, 0], ["Sr", "6c", 0, 0, 0.1802], ["Sr", "18f", 0.0061, 0.2854, 0.4106], ["Bi", "18f", 0.0122, 0.3769, 0.58]], "relaxed_in": "r²SCAN+rVV10", "starting_structure": "a guess, made by putting other elements into another crystal's structure, and relaxing or resizing it with learned potentials"}, "values": {"net_doping_per_cm3": [1e+18, 1e+19, 1e+20, 1e+21], "seebeck_coefficient_microvolt_per_K": {"300 K": [-347, -165, -44, -26], "600 K": [8, -203, -101, -42], "900 K": [73, -26, -148, -63]}, "seebeck_coefficient_with_scattering_by_density_of_states_microvolt_per_K": {"300 K": [-330, -139, 2, 70], "600 K": [-36, -166, -23, 93], "900 K": [44, -25, -61, 72]}, "seebeck_coefficient_by_axis_microvolt_per_K": {"a": {"300 K": [-378, -188, -51, -25], "600 K": [-115, -243, -114, -41], "900 K": [-42, -135, -167, -63]}, "c": {"300 K": [-318, -137, -21, -33], "600 K": [122, -139, -65, -47], "900 K": [175, 105, -96, -63]}}, "conductivity_over_relaxation_time_1e18_per_ohm_m_s": {"300 K": [0.096, 0.93, 6.5, 18], "600 K": [0.41, 0.83, 5.2, 15], "900 K": [1.3, 1.3, 3.8, 13]}, "conductivity_over_relaxation_time_by_axis_1e18_per_ohm_m_s": {"a": {"300 K": [0.071, 0.76, 7.3, 22], "600 K": [0.29, 0.76, 5.8, 19], "900 K": [0.94, 1.1, 4.2, 16]}, "c": {"300 K": [0.15, 1.3, 4.9, 8.9], "600 K": [0.63, 0.96, 4.1, 8.4], "900 K": [2.1, 1.8, 3.1, 7.9]}}, "undoped_seebeck_coefficient_microvolt_per_K": {"300 K": 118, "600 K": 74, "900 K": 84}, "undoped_seebeck_coefficient_with_scattering_by_density_of_states_microvolt_per_K": {"300 K": 14, "600 K": 19, "900 K": 52}, "undoped_seebeck_coefficient_by_axis_microvolt_per_K": {"a": {"300 K": 1, "600 K": -50, "900 K": -29}, "c": {"300 K": 198, "600 K": 175, "900 K": 181}}, "undoped_conductivity_over_relaxation_time_1e18_per_ohm_m_s": {"300 K": 0.02, "600 K": 0.41, "900 K": 1.4}, "undoped_conductivity_over_relaxation_time_by_axis_1e18_per_ohm_m_s": {"a": {"300 K": 0.012, "600 K": 0.28, "900 K": 0.94}, "c": {"300 K": 0.036, "600 K": 0.68, "900 K": 2.2}}, "undoped_carriers_of_each_sign_per_cm3": {"300 K": 8.6e+16, "600 K": 2.2e+18, "900 K": 9.6e+18}, "fermi_level_above_the_conduction_band_bottom_eV": {"300 K": [-0.06, 0.02, 0.19, 0.37], "600 K": [-0.11, -0.03, 0.15, 0.35], "900 K": [-0.12, -0.09, 0.08, 0.33]}, "conductivity_mass_in_electron_masses": {"300 K": [0.3, 0.3, 0.43, 1.6], "600 K": [0.36, 0.37, 0.54, 1.8], "900 K": [0.57, 0.58, 0.76, 2.1]}, "seebeck_mass_in_electron_masses": {"300 K": [0.35, 0.33, 0.32, 0.88], "600 K": [0.34, 0.34, 0.4, 0.7], "900 K": [0.42, 0.42, 0.49, 0.72]}, "highest_power_factor_over_relaxation_time_1e10_W_per_m_K2_s": {"300 K": 2.5, "600 K": 5.6, "900 K": 9.0}, "doping_at_that_power_factor_per_cm3": {"300 K": 1e+19, "600 K": 5e+19, "900 K": 2e+20}, "seebeck_coefficient_at_that_power_factor_microvolt_per_K": {"300 K": -165, "600 K": -136, "900 K": -123}, "gap_of_these_bands_eV": 0.25}, "ground_state": {"method": "r²SCAN+rVV10", "program": "dft", "energy_above_hull_meV_per_atom": 0, "magnetic_order": "none"}, "notes_on_the_results": {"notes": ["The bands are r²SCAN's, corrected by a fit to HSE06's own levels at 33 k-points. Near the edges the fit misses a point that is left out of it by about 3 meV, on average.", "The bands have a gap of 0.25 eV, against a gap of 0.19 eV in r²SCAN with spin–orbit coupling. HSE06 was made self-consistent on a thin k-mesh, which can widen a narrow gap by about 0.05 eV.", "Within 0.3 eV of their bottom, the conduction bands have minima at Γ (one valley) and at the zone-boundary point k = (0, 0.5, 1) (3 valleys, 0.29 eV higher). Here k is in the reciprocal axes of the conventional cell. Valleys with a barrier of under 15 meV between them count as one.", "If the real crystal has a gap, even HSE06 may leave it too narrow or closed, since the structure was relaxed without one, which can move the bonds that set it.", "The undoped crystal's own electrons and holes change the coefficient by 10 μV/K or more up to 10¹⁸ per cm³ at 300 K, up to 10¹⁹ at 600 K and up to 10²⁰ at 900 K, and the second set's often at heavier doping and lower temperature too. Those values, of which some even have their sign reversed, hang on the gap, and on giving electrons and holes the same relaxation time.", "The remaining notes are on the crystal's structure and ground state.", "The ground state's bands, in r²SCAN+rVV10, touch or overlap only slightly, and that functional can close a real gap."]}, "run_times": {"this_property": ["r²SCAN single point (15 atoms, 3×3×3 k-mesh): 17 s on 4 vCPUs (Intel Xeon).", "r²SCAN single point (15 atoms, 162 k-points): 16 s on 16 vCPUs (Intel Xeon).", "r²SCAN single point with band energies, 3 runs (15 atoms, 80 k-points): from 8 s (bands at 3 k-points) to 34 s (bands at 90 k-points) on 16 vCPUs (Intel Xeon), summing to 57 s.", "r²SCAN+SOC single point with band energies, 7 runs (15 atoms, 98 k-points): from 24 s (bands at 10 k-points) to 3.4 min (bands at 76 k-points) on 16 vCPUs, summing to 10 min.", "Gaussian-process model of a hybrid's correction to the bands, 3 runs: 1 s each on 4 vCPUs (AMD EPYC), summing to 3 s.", "HSE06+SOC single point with band energies, 4 runs (15 atoms, 9 k-points, light settings): from 3.9 min to 5.4 min (both of those: bands at 6 k-points) on 32 vCPUs (Intel Xeon), summing to 19 min.", "BoltzTraP2, band interpolation and Boltzmann transport (15 atoms, 7 bands, 185 irreducible k-points): 4 s on 4 vCPUs (AMD EPYC).", "BoltzTraP2, band interpolation and search for valleys (15 atoms, 7 bands, 185 irreducible k-points): 3 s on 4 vCPUs (AMD EPYC).", "Together these used 13 vCPU-hours."]}}